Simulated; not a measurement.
{"series": "Thermal ALD from Cu(hfac)2 and Al(N(CH3)2)3 and then H2", "what_changes": "the film or its face", "about": "These values are gathered from the members' own records, and the series may have further members that aren't given here. A pair of members is compared in the methods that have both. The methods disagree on it if two put it in opposite orders, each by more than any stated margin, and it's otherwise too close to tell if one is within that margin. Signs are counted likewise. A percentage is null where the mean size is within the margin. Agreement between methods doesn't show that they're right.", "quantities": [{"quantity": "the lowest temperature at which one dose of the precursor by itself leaves a C atom a nm² in broken ligands, in K", "methods_and_checks": ["Our own mean-field simulations of thermal ALD on one face of the film, every 25 °C from 50 to 650 °C, with rate constants from plane-wave DFT: rev-vdW-DF2's structures and vibrations, and each functional's single points. Doses are 10 Pa of the precursor for 2 s and 100 Pa of each co-reactant for 10 s. optB88-vdW is close kin to rev-vdW-DF2, and RPBE has no dispersion, which can give a molecule a false barrier to landing. The model has only the film's own surface and buries free carbon only where a quantity says so, so it can miss the decomposition that ends a real window. It assumes that by-products never return, so that an uphill cycle can run, that a dose of Si or B limits itself, and that just one layer of a compound film can react in a cycle, and mixes freely. It also assumes that H and a co-reactant's own species don't crowd the precursor's, though in DFT's layers they do. Many windows rest on that, so a note gives rev-vdW-DF2's value with shared crowding where it differs. Each cycle has its own list of steps, whose choice can change a carbon-bearing precursor's growth hundreds of times, and decide whether there is any. A full layer can jam, since a step's products need their whole size in it, which can give a false lack of growth. Growth can be very sensitive to those sizes: making one residue 7% smaller cut one cycle's a hundredfold, and giving fragments that differ only in H their own sizes, in place of one, moved some onsets by over 200 K, in several functionals alike. Growth counts as the film's where it's near its composition, the precursor doesn't go on depositing with its residues, and no one foreign solid stays favoured, with over one atom a nm² of its foreign elements on the face, through all the doses (in unlimited growth, the precursor's) of the last cycle, or of most of the last ones where they swing. One usually is after some dose, so a real film may be impure. Growth doesn't count as self-limited where a longer dose of the precursor, or of a co-reactant with Al or Zn, was found to raise the deposit steeply, to several layers. All four functionals put every checked deposition from a halide, a carbonyl or RuO4 too far uphill, by about half of its enthalpy's mean size, so a lack of growth, or etching, may be false even where they agree. This model missed our pass mark against published processes (70% of each outcome right, and temperatures within 50 K, better than guessing their median and 75% in order). So did an earlier version, whose cases guided its changes. It ran at its own doses, on flat faces, and is fitted to no case, but wasn't built blind to any. Growth counted, self-limited or not, at any temperature that the paper tried, unless one foreign solid stayed favoured. The figures are rev-vdW-DF2's. Its new cases are too few for a pass. Of 6 processes that grew the metal, it grew it in 3, but all of those are just old cases with one more dose. In 6 that grew an oxide or a nitride, it grew no metal, but nothing else either. For 7 precursors, its temperatures of decomposition were a mean 219 K from the published ones (42% of the absolute temperature; +162 K with its sign), or 120 K (23%; +40 K) if their carbon can become graphite, against 85 K for guessing their median. Many of the published ones are only upper bounds, and one is disputed. On the old cases, which are no test of the changes, it grew the metal in 19 of the 24 that did (RPBE in 4, and rev-vdW-DF2 in 2 if every adsorbate crowds every other), and wrongly in 3 of the 11 that didn't. It was off by 78 K (16%; +58 K) in 18 lowest reported temperatures of growth, against 47 K for guessing, and by 267 K (50%; +255 K) in 8 of decomposition, or 126 K (24%; +37 K) with graphite, against 86 K. Temperatures outside 50 to 650 °C count as those ends, and without graphite 9 of the 15 precursors didn't decompose below 650 °C. Most of the processes that grew the metal burn the ligands of Ru, Rh or Ir, and none confirms the model's growth from a chloride, or of a silicide or an aluminide. The model also missed our pass mark on published processes for Co, Cu, Ni, Pt, W and four nitrides, with no silicide or aluminide among them. They were listed beforehand, but the model was then changed after runs on closely related cycles, and a few weren't calculated. In rev-vdW-DF2 it grew the metal in 13 of 15 that did (7 if every adsorbate crowds every other, and 4 in RPBE), though two of those were only a Cu precursor's own decomposition. The count stayed at 13 until more of nitrogen's steps were added, which made it 14, but that came after these results had been seen, so the gain is no test. It grew the metal in just 2 of 12 more that had been set aside as poorer tests. It grew a conducting nitride in 2 of 10 that did, and only from 450 °C. Of 28 that gave an oxide, another nitride or nothing, it wrongly grew the conductor in 11 (4 with that crowding), and nothing in 14. With O₂ or O₃ as the only co-reactant, all 12 processes of Co, Cu, Ni and W really gave oxides, but it gave the metal in 7. It was off by a mean 122 K (23% of the absolute temperature; +89 K with its sign) in 11 lowest reported temperatures of growth, most of all on the nitrides, against 79 K for guessing their median. In 11 temperatures of decomposition, many only bounds and none on Cu or Ni, it was off by 264 K (51%; +264 K), or 135 K (26%; +84 K) with graphite, against 66 K. Those figures count as 650 °C the 2 that didn't grow below that, and the 7 that didn't decompose (1 with graphite)."], "members": [{"member": "η₂-CuAl(001)", "note": "Perhaps lower in rev-vdW-DF2, r²SCAN+rVV10, optB88-vdW and RPBE. As the precursor lands, a ligand already lets go of much of its hold on the metal, so its binding includes that, and its first barriers aren't those of the whole molecule. Whether a search finds such a form is partly chance, and can make similar precursors' binding differ by over 2 eV. The precursor's carbon has no sink in the model's main runs, so any that stays shuts the face, and limits the growth by assumption. A lack of deposition by the precursor alone, or a window's upper end, is therefore no sign that it's stable. In the other limit, if its carbon can also become graphite with no barrier, which may be too easy, the precursor alone still stops up to 650 °C in rev-vdW-DF2. Other residues, or fragments that don't reach bare C, can still shut the face, so that is no sign of stability either. Near or below the simulated amounts of F* and O*, DFT's layers rebuild the face or react, so their saturation is unsure, and a real face may go on reacting.", "rev-vdW-DF2": 323.0, "r²SCAN+rVV10": 323.0, "optB88-vdW": 323.0, "RPBE": 323.0}, {"member": "θ-CuAl₂(001)", "note": "Perhaps lower in rev-vdW-DF2, r²SCAN+rVV10, optB88-vdW and RPBE. As the precursor lands, a ligand already lets go of much of its hold on the metal, so its binding includes that, and its first barriers aren't those of the whole molecule. Whether a search finds such a form is partly chance, and can make similar precursors' binding differ by over 2 eV. The precursor's carbon has no sink in the model's main runs, so any that stays shuts the face, and limits the growth by assumption. A lack of deposition by the precursor alone, or a window's upper end, is therefore no sign that it's stable. In the other limit, if its carbon can also become graphite with no barrier, which may be too easy, the precursor alone still stops up to 650 °C in rev-vdW-DF2. Other residues, or fragments that don't reach bare C, can still shut the face, so that is no sign of stability either. Near or below the simulated amounts of Cu*, F* and O*, DFT's layers rebuild the face or react, so their saturation is unsure, and a real face may go on reacting.", "rev-vdW-DF2": 323.0, "r²SCAN+rVV10": 323.0, "optB88-vdW": 323.0, "RPBE": 323.0}, {"member": "θ-CuAl₂(101)", "note": "Perhaps lower in rev-vdW-DF2, r²SCAN+rVV10, optB88-vdW and RPBE. As the precursor lands, a ligand already lets go of much of its hold on the metal, so its binding includes that, and its first barriers aren't those of the whole molecule. Whether a search finds such a form is partly chance, and can make similar precursors' binding differ by over 2 eV. The precursor's carbon has no sink in the model's main runs, so any that stays shuts the face, and limits the growth by assumption. A lack of deposition by the precursor alone, or a window's upper end, is therefore no sign that it's stable. In the other limit, if its carbon can also become graphite with no barrier, which may be too easy, the precursor alone still stops up to 650 °C in rev-vdW-DF2. Other residues, or fragments that don't reach bare C, can still shut the face, so that is no sign of stability either. Near or below the simulated amounts of F* and O*, DFT's layers rebuild the face or react, so their saturation is unsure, and a real face may go on reacting.", "rev-vdW-DF2": 323.0, "r²SCAN+rVV10": 323.0, "optB88-vdW": 323.0, "RPBE": 323.0}], "agreement": {"margin": 25.0, "all methods but RPBE": {"on_each_member's_sign": {"agree": 3, "disagree": 0}, "on_each_pair's_order": {"agree": 0, "disagree": 0, "too_close_to_tell": 3}}, "all methods": {"on_each_member's_sign": {"agree": 3, "disagree": 0}, "on_each_pair's_order": {"agree": 0, "disagree": 0, "too_close_to_tell": 3}}, "r²SCAN+rVV10 against rev-vdW-DF2": {"on_each_member's_sign": {"agree": 3, "disagree": 0}, "on_each_pair's_order": {"agree": 0, "disagree": 0, "too_close_to_tell": 3}, "mean_difference": 0.0, "mean_absolute_difference_as_percent_of_the_mean_size": 0.0, "mean_absolute_difference_in_changes_between_members_as_percent_of_their_mean_size": null}, "optB88-vdW against rev-vdW-DF2": {"on_each_member's_sign": {"agree": 3, "disagree": 0}, "on_each_pair's_order": {"agree": 0, "disagree": 0, "too_close_to_tell": 3}, "mean_difference": 0.0, "mean_absolute_difference_as_percent_of_the_mean_size": 0.0, "mean_absolute_difference_in_changes_between_members_as_percent_of_their_mean_size": null}, "RPBE against rev-vdW-DF2": {"on_each_member's_sign": {"agree": 3, "disagree": 0}, "on_each_pair's_order": {"agree": 0, "disagree": 0, "too_close_to_tell": 3}, "mean_difference": 0.0, "mean_absolute_difference_as_percent_of_the_mean_size": 0.0, "mean_absolute_difference_in_changes_between_members_as_percent_of_their_mean_size": null}}}, {"quantity": "the width of the film's window of self-limited growth up to 400 °C, in K (25 for each temperature in it)", "methods_and_checks": ["Our own mean-field simulations of thermal ALD on one face of the film, every 25 °C from 50 to 650 °C, with rate constants from plane-wave DFT: rev-vdW-DF2's structures and vibrations, and each functional's single points. Doses are 10 Pa of the precursor for 2 s and 100 Pa of each co-reactant for 10 s. optB88-vdW is close kin to rev-vdW-DF2, and RPBE has no dispersion, which can give a molecule a false barrier to landing. The model has only the film's own surface and buries free carbon only where a quantity says so, so it can miss the decomposition that ends a real window. It assumes that by-products never return, so that an uphill cycle can run, that a dose of Si or B limits itself, and that just one layer of a compound film can react in a cycle, and mixes freely. It also assumes that H and a co-reactant's own species don't crowd the precursor's, though in DFT's layers they do. Many windows rest on that, so a note gives rev-vdW-DF2's value with shared crowding where it differs. Each cycle has its own list of steps, whose choice can change a carbon-bearing precursor's growth hundreds of times, and decide whether there is any. A full layer can jam, since a step's products need their whole size in it, which can give a false lack of growth. Growth can be very sensitive to those sizes: making one residue 7% smaller cut one cycle's a hundredfold, and giving fragments that differ only in H their own sizes, in place of one, moved some onsets by over 200 K, in several functionals alike. Growth counts as the film's where it's near its composition, the precursor doesn't go on depositing with its residues, and no one foreign solid stays favoured, with over one atom a nm² of its foreign elements on the face, through all the doses (in unlimited growth, the precursor's) of the last cycle, or of most of the last ones where they swing. One usually is after some dose, so a real film may be impure. Growth doesn't count as self-limited where a longer dose of the precursor, or of a co-reactant with Al or Zn, was found to raise the deposit steeply, to several layers. All four functionals put every checked deposition from a halide, a carbonyl or RuO4 too far uphill, by about half of its enthalpy's mean size, so a lack of growth, or etching, may be false even where they agree. This model missed our pass mark against published processes (70% of each outcome right, and temperatures within 50 K, better than guessing their median and 75% in order). So did an earlier version, whose cases guided its changes. It ran at its own doses, on flat faces, and is fitted to no case, but wasn't built blind to any. Growth counted, self-limited or not, at any temperature that the paper tried, unless one foreign solid stayed favoured. The figures are rev-vdW-DF2's. Its new cases are too few for a pass. Of 6 processes that grew the metal, it grew it in 3, but all of those are just old cases with one more dose. In 6 that grew an oxide or a nitride, it grew no metal, but nothing else either. For 7 precursors, its temperatures of decomposition were a mean 219 K from the published ones (42% of the absolute temperature; +162 K with its sign), or 120 K (23%; +40 K) if their carbon can become graphite, against 85 K for guessing their median. Many of the published ones are only upper bounds, and one is disputed. On the old cases, which are no test of the changes, it grew the metal in 19 of the 24 that did (RPBE in 4, and rev-vdW-DF2 in 2 if every adsorbate crowds every other), and wrongly in 3 of the 11 that didn't. It was off by 78 K (16%; +58 K) in 18 lowest reported temperatures of growth, against 47 K for guessing, and by 267 K (50%; +255 K) in 8 of decomposition, or 126 K (24%; +37 K) with graphite, against 86 K. Temperatures outside 50 to 650 °C count as those ends, and without graphite 9 of the 15 precursors didn't decompose below 650 °C. Most of the processes that grew the metal burn the ligands of Ru, Rh or Ir, and none confirms the model's growth from a chloride, or of a silicide or an aluminide. The model also missed our pass mark on published processes for Co, Cu, Ni, Pt, W and four nitrides, with no silicide or aluminide among them. They were listed beforehand, but the model was then changed after runs on closely related cycles, and a few weren't calculated. In rev-vdW-DF2 it grew the metal in 13 of 15 that did (7 if every adsorbate crowds every other, and 4 in RPBE), though two of those were only a Cu precursor's own decomposition. The count stayed at 13 until more of nitrogen's steps were added, which made it 14, but that came after these results had been seen, so the gain is no test. It grew the metal in just 2 of 12 more that had been set aside as poorer tests. It grew a conducting nitride in 2 of 10 that did, and only from 450 °C. Of 28 that gave an oxide, another nitride or nothing, it wrongly grew the conductor in 11 (4 with that crowding), and nothing in 14. With O₂ or O₃ as the only co-reactant, all 12 processes of Co, Cu, Ni and W really gave oxides, but it gave the metal in 7. It was off by a mean 122 K (23% of the absolute temperature; +89 K with its sign) in 11 lowest reported temperatures of growth, most of all on the nitrides, against 79 K for guessing their median. In 11 temperatures of decomposition, many only bounds and none on Cu or Ni, it was off by 264 K (51%; +264 K), or 135 K (26%; +84 K) with graphite, against 66 K. Those figures count as 650 °C the 2 that didn't grow below that, and the 7 that didn't decompose (1 with graphite)."], "members": [{"member": "η₂-CuAl(001)", "note": "As the precursor lands, a ligand already lets go of much of its hold on the metal, so its binding includes that, and its first barriers aren't those of the whole molecule. Whether a search finds such a form is partly chance, and can make similar precursors' binding differ by over 2 eV. The precursor's carbon has no sink in the model's main runs, so any that stays shuts the face, and limits the growth by assumption. A lack of deposition by the precursor alone, or a window's upper end, is therefore no sign that it's stable. In the other limit, if its carbon can also become graphite with no barrier, which may be too easy, the precursor alone still stops up to 650 °C in rev-vdW-DF2. Other residues, or fragments that don't reach bare C, can still shut the face, so that is no sign of stability either. Near or below the simulated amounts of F* and O*, DFT's layers rebuild the face or react, so their saturation is unsure, and a real face may go on reacting.", "rev-vdW-DF2": 0.0, "r²SCAN+rVV10": 0.0, "optB88-vdW": 0.0, "RPBE": 0.0}, {"member": "θ-CuAl₂(001)", "note": "As the precursor lands, a ligand already lets go of much of its hold on the metal, so its binding includes that, and its first barriers aren't those of the whole molecule. Whether a search finds such a form is partly chance, and can make similar precursors' binding differ by over 2 eV. The precursor's carbon has no sink in the model's main runs, so any that stays shuts the face, and limits the growth by assumption. A lack of deposition by the precursor alone, or a window's upper end, is therefore no sign that it's stable. In the other limit, if its carbon can also become graphite with no barrier, which may be too easy, the precursor alone still stops up to 650 °C in rev-vdW-DF2. Other residues, or fragments that don't reach bare C, can still shut the face, so that is no sign of stability either. Near or below the simulated amounts of Cu*, F* and O*, DFT's layers rebuild the face or react, so their saturation is unsure, and a real face may go on reacting.", "rev-vdW-DF2": 0.0, "r²SCAN+rVV10": 0.0, "optB88-vdW": 0.0, "RPBE": 0.0}, {"member": "θ-CuAl₂(101)", "note": "As the precursor lands, a ligand already lets go of much of its hold on the metal, so its binding includes that, and its first barriers aren't those of the whole molecule. Whether a search finds such a form is partly chance, and can make similar precursors' binding differ by over 2 eV. The precursor's carbon has no sink in the model's main runs, so any that stays shuts the face, and limits the growth by assumption. A lack of deposition by the precursor alone, or a window's upper end, is therefore no sign that it's stable. In the other limit, if its carbon can also become graphite with no barrier, which may be too easy, the precursor alone still stops up to 650 °C in rev-vdW-DF2. Other residues, or fragments that don't reach bare C, can still shut the face, so that is no sign of stability either. Near or below the simulated amounts of F* and O*, DFT's layers rebuild the face or react, so their saturation is unsure, and a real face may go on reacting.", "rev-vdW-DF2": 0.0, "r²SCAN+rVV10": 0.0, "optB88-vdW": 0.0, "RPBE": 0.0}], "agreement": {"margin": 25.0, "all methods but RPBE": {"on_each_member's_sign": {"agree": 0, "disagree": 0, "too_close_to_tell": 3}, "on_each_pair's_order": {"agree": 0, "disagree": 0, "too_close_to_tell": 3}}, "all methods": {"on_each_member's_sign": {"agree": 0, "disagree": 0, "too_close_to_tell": 3}, "on_each_pair's_order": {"agree": 0, "disagree": 0, "too_close_to_tell": 3}}, "r²SCAN+rVV10 against rev-vdW-DF2": {"on_each_member's_sign": {"agree": 0, "disagree": 0, "too_close_to_tell": 3}, "on_each_pair's_order": {"agree": 0, "disagree": 0, "too_close_to_tell": 3}, "mean_difference": 0.0, "mean_absolute_difference_as_percent_of_the_mean_size": null, "mean_absolute_difference_in_changes_between_members_as_percent_of_their_mean_size": null}, "optB88-vdW against rev-vdW-DF2": {"on_each_member's_sign": {"agree": 0, "disagree": 0, "too_close_to_tell": 3}, "on_each_pair's_order": {"agree": 0, "disagree": 0, "too_close_to_tell": 3}, "mean_difference": 0.0, "mean_absolute_difference_as_percent_of_the_mean_size": null, "mean_absolute_difference_in_changes_between_members_as_percent_of_their_mean_size": null}, "RPBE against rev-vdW-DF2": {"on_each_member's_sign": {"agree": 0, "disagree": 0, "too_close_to_tell": 3}, "on_each_pair's_order": {"agree": 0, "disagree": 0, "too_close_to_tell": 3}, "mean_difference": 0.0, "mean_absolute_difference_as_percent_of_the_mean_size": null, "mean_absolute_difference_in_changes_between_members_as_percent_of_their_mean_size": null}}}]}